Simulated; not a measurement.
{"formula": "MnFe3Te4", "space_group": "Cm", "property": "orbital make-up of the electronic states", "method": {"name": "r²SCAN, with Löwdin's projections of the states", "program": "our DFT code", "known_error": "In our tests on 61 crystals, our DFT code and VASP agreed within 0.05 eV on a centre and 1 point on a share nine times in ten, but another choice of orbitals often changes a share by 10 to 60% of itself, and typically moves a centre by 0.1 eV, or by 0.3 for an early metal's d and 0.7 for a metal's p."}, "notes": ["Our DFT code projects the states on free atoms' orbitals, made orthogonal by Löwdin's method, and our own script averages over energy, so counts and shares are approximate.", "A shell's centre is the mean energy of the middle 80% of its filled states, over all its element's atoms, and its marks are the means around their 10% and 90% points. Its count includes its share of the bonds, so a formally empty shell has one too.", "Energies are from the valence-band top, and states are counted down to −12 eV, or −17 for Te 5s and Te 5p. A shell may have gaps between its marks, so its centre is a mean and needn't be a level. Weight in a distant band can pull a mark far out, and the centre too.", "The shares of the highest filled and the lowest empty state are means over any states that are degenerate with them. Those within 0.3 eV can differ, since a flatter band nearby can outweigh that state.", "The rest of the states lies in shells that aren't named, such as most elements' outer s, or in no orbital, as between the atoms. Most metals' empty p shells aren't projected on, so their neighbours' counts and shares take in part of that weight.", "These states are calculated without spin–orbit coupling, which would split Te 5p.", "The remaining notes are on the crystal's structure and ground state.", "r²SCAN's large moments can open a gap in a chalcogenide or pnictide of Fe, Co or Ni that is really a metal, as FeSe is, though a real gap may also be over twice as wide.", "r²SCAN can choose the wrong magnetic order, or give one to a crystal that really has none."], "caution": "The crystal's structure or ground state is in some doubt; see the notes after the results.", "structure": {"cell": {"a": 8.335, "b": 8.451, "c": 6.155, "beta": 91.94}, "sites": [["Mn", "2a", 0, 0, 0], ["Fe", "2a", 0.0187, 0, 0.5086], ["Fe", "4b", 0.2696, 0.2561, 0.0052], ["Te", "2a", 0.2694, 0, 0.2554], ["Te", "2a", 0.7511, 0, 0.2734], ["Te", "4b", 0.0135, 0.2598, 0.742]], "relaxed_in": "r²SCAN", "starting_structure": "a guess, made by putting other elements into a known structure and scaling its cell"}, "values": {"filled_shells": {"Fe 3d": {"electrons_per_atom": 6.5, "centre_eV": -3.29, "lower_mark_eV": -4.7, "upper_mark_eV": -0.7}, "Mn 3d": {"electrons_per_atom": 5.6, "centre_eV": -2.96, "lower_mark_eV": -4.4, "upper_mark_eV": -1.1}, "Te 5s": {"electrons_per_atom": 1.9, "centre_eV": -11.56, "lower_mark_eV": -12.1, "upper_mark_eV": -8.5}, "Te 5p": {"electrons_per_atom": 4.7, "centre_eV": -3.08, "lower_mark_eV": -5.0, "upper_mark_eV": -1.2}}, "shares_within_0.3_eV_of_the_valence_band_top_percent": {"Fe 3d": 70, "Te 5p": 21, "Mn 3d": 4, "the rest": 5}, "shares_within_0.3_eV_of_the_conduction_band_bottom_percent": {"Fe 3d": 81, "Te 5p": 9, "Mn 3d": 2, "Te 5s": 1, "the rest": 7}, "shares_of_the_highest_filled_state_percent": {"Fe 3d": 61, "Te 5p": 33, "Mn 3d": 3, "the rest": 4}, "shares_of_the_lowest_empty_state_percent": {"Fe 3d": 79, "Te 5p": 7, "Mn 3d": 2, "Te 5s": 1, "the rest": 10}}, "ground_state": {"method": "r²SCAN", "program": "our DFT code", "energy_above_hull_meV_per_atom": 102, "magnetic_order": "antiferromagnetic", "kind_of_order_is_decided_in_this_method": false}, "notes_on_the_results": {"notes": ["The remaining notes are on the crystal's structure and ground state.", "The crystal's relaxation began in space group P-43m with 8 atoms in the primitive cell, and didn't keep that symmetry.", "The magnetic order is undecided, since the states that were compared may fill their orbitals differently."]}, "run_times": {"this_property": ["Our DFT code, r²SCAN single point with density of states (16 atoms, 80 k-points, 441-point k-mesh for the density of states, spin-polarised): 4.5 min on 16 vCPUs (AMD EPYC)."]}}